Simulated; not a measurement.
{"formula": "Zr3Mn2Al6", "space_group": "Pmmn", "property": "magnetic ground state among collinear orders", "method": {"name": "r²SCAN", "program": "dft", "known_error": "On metals of V to Ni other than oxides and halides in our tests, it told rightly whether a magnet has a net moment or is an antiferromagnet in 82 of 96, made strong magnets' net moments 14% too large on average, and gave moments to 13 of 22 that have no magnetic order. Its competing phases and elements may have used any of our builds. Put on one zero, their energies agreed within 0.13 meV per atom in nine of ten, but about one magnetic run in fifty ended in another state."}, "notes": ["The moments are spins alone, and a site's is that within a sphere whose radius is about 0.4 of its atom's shortest bond.", "A label such as Zr1 counts that element's sites, in the structure's order.", "Plain r²SCAN's moments in the antiferromagnetic metals that we tested were about right where the measured ones are large, but 1 to 2 μB too high where those are about 2 μB or less. Plain r²SCAN also gives moments, small or large, to many metals that have no magnetic order."], "caution": "Some of these results are doubtful; see the notes after them.", "values": {"magnetic_order": "antiferromagnetic", "kind_of_order_is_decided_in_this_method": true, "net_moment_μB_per_formula_unit": 0.0, "site_moments_μB": {"Zr1": [0.11, -0.11, 0.0], "Zr2": [0.16, -0.16, 0.0], "Mn": [3.34, -3.34], "Al1": [0.06, -0.06, 0.0], "Al2": [0.08, -0.08, 0.0], "Al3": [0.03, -0.03, 0.0]}, "list_of_orders": [{"order": "the ground state's order (spins opposed in half of the Mn–Mn pairs at 2.73 Å, none at 4.45 Å and none at 7.82 Å)", "energy_meV_per_magnetic_atom": -26}, {"order": "spins opposed in none of the Mn–Mn pairs at 2.73 Å, none at 4.45 Å and all at 7.82 Å", "energy_meV_per_magnetic_atom": -23}, {"order": "spins opposed in half of the Mn–Mn pairs at 2.73 Å, none at 4.45 Å and all at 7.82 Å", "energy_meV_per_magnetic_atom": -21}, {"order": "spins opposed in none of the Mn–Mn pairs at 2.73 Å, half at 4.45 Å and all at 7.82 Å", "energy_meV_per_magnetic_atom": -13.0}, {"order": "parallel spins", "energy_meV_per_magnetic_atom": 0}, {"order": "spins opposed in all of the Mn–Mn pairs at 2.73 Å, none at 4.45 Å and all at 7.82 Å", "energy_meV_per_magnetic_atom": 15.6}]}, "structure": {"origin_choice": 2, "cell": {"a": 5.464, "b": 8.877, "c": 7.862}, "sites": [["Zr", "2a", 0.25, 0.25, 0.2254], ["Zr", "4e", 0.25, 0.5322, 0.646], ["Mn", "4c", 0, 0, 0], ["Al", "2a", 0.25, 0.25, 0.8633], ["Al", "2b", 0.25, 0.75, 0.9392], ["Al", "4e", 0.25, 0.569, 0.2634], ["Al", "4f", 0.0104, 0.25, 0.546]], "relaxed_in": "r²SCAN", "starting_structure": "a guess, made by putting other elements into another crystal's structure, and relaxing or resizing it with learned potentials"}, "ground_state": {"method": "r²SCAN", "program": "dft", "energy_above_hull_meV_per_atom": 58}, "notes_on_the_results": {"notes": ["By their coarse meshes of k-points, the list's energies can be several meV off.", "Spins are opposed in half of the Mn–Mn pairs at 2.73 Å. The spins form (100) layers 2.7 Å apart, two up and two down.", "This is the lowest state found from 21 collinear starts. The list's distances and energies, per Mn, are from rougher runs with fewer k-points, on the structure relaxed from parallel spins. With the two compared states relaxed and with the full k-points, this state lies 38 meV per Mn below parallel spins. The list leaves out further states, from −12.4 up.", "By our own fit to the orders' energies, the couplings compete. So a non-collinear order, which this search leaves out, is likely to be lower.", "In its magnetic order, a distortion shifts atoms by up to 0.04 Å, which is averaged out in the structure that is given."]}}